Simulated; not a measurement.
{"formula": "BaSc2(P2O7)2", "space_group": "P-1", "property": "infrared spectrum", "method": {"name": "r²SCAN, from the harmonic vibrations at Γ and the Born charges", "program": "dft", "known_error": "In our tests of r²SCAN on 200 measured infrared and Raman lines of 41 crystals, half of the frequencies were within 1.6% and nine in ten within 7%, soft ones worst, but no intensity was compared with a measurement."}, "notes": ["By symmetry, the optical modes are 30Ag, seen in Raman spectra alone; and 30Au, seen in infrared spectra alone.", "The remaining notes are on the crystal's structure and ground state.", "The gap in r²SCAN is typically 20 to 30% too narrow, by our tests."], "caution": "Some of these results are doubtful; see the notes after them.", "values": {"infrared_active_lines": 30, "strongest_line_cm-1": 932, "its_intensity_km_per_mol": 2340, "total_intensity_km_per_mol": 18254, "highest_polar_longitudinal_frequency_cm-1": 1271, "lines": [{"frequency_cm-1": 58, "symmetry": "Au", "relative_intensity": 2, "raman_active": false, "kinetic_energy": "Ba 76%"}, {"frequency_cm-1": 308, "symmetry": "Au", "relative_intensity": 46, "raman_active": false, "kinetic_energy": "Sc 57%, O 35%"}, {"frequency_cm-1": 314, "symmetry": "Au", "relative_intensity": 32, "raman_active": false, "kinetic_energy": "O 67%, Sc 26%", "motion": "bends P₂O₇ groups"}, {"frequency_cm-1": 547, "symmetry": "Au", "relative_intensity": 42, "raman_active": false, "kinetic_energy": "O 63%, P 32%", "motion": "bends P₂O₇ groups"}, {"frequency_cm-1": 932, "symmetry": "Au", "relative_intensity": 100, "raman_active": false, "kinetic_energy": "O 78%, P 22%", "motion": "stretches P–O"}, {"frequency_cm-1": 1042, "symmetry": "Au", "relative_intensity": 96, "raman_active": false, "kinetic_energy": "O 65%, P 34%", "motion": "stretches P–O"}, {"frequency_cm-1": 1061, "symmetry": "Au", "relative_intensity": 91, "raman_active": false, "kinetic_energy": "O 69%, P 31%", "motion": "stretches P–O"}, {"frequency_cm-1": 1076, "symmetry": "Au", "relative_intensity": 67, "raman_active": false, "kinetic_energy": "O 60%, P 40%", "motion": "stretches P–O antisymmetrically"}, {"frequency_cm-1": 1136, "symmetry": "Au", "relative_intensity": 100, "raman_active": false, "kinetic_energy": "O 61%, P 38%", "motion": "stretches P–O antisymmetrically"}, {"frequency_cm-1": 1219, "symmetry": "Au", "relative_intensity": 41, "raman_active": false, "kinetic_energy": "O 62%, P 38%", "motion": "stretches P–O antisymmetrically"}], "all_absorbing_lines_cm-1": [58, 84, 109, 146, 166, 183, 213, 225, 234, 289, 308, 314, 339, 356, 384, 426, 496, 501, 547, 571, 580, 623, 762, 932, 1016, 1042, 1061, 1076, 1136, 1219], "their_relative_intensities": [2, 5, 4, 2, 0, 1, 1, 2, 4, 22, 46, 32, 9, 24, 27, 1, 10, 8, 42, 5, 15, 1, 14, 100, 7, 96, 91, 67, 100, 41]}, "structure": {"cell": {"a": 6.342, "b": 6.43, "c": 8.033, "alpha": 95.86, "beta": 100.59, "gamma": 107.18}, "sites": [["Ba", "1a", 0, 0, 0], ["Sc", "2i", 0.3784, 0.696, 0.228], ["P", "2i", 0.1865, 0.4704, 0.81], ["P", "2i", 0.4735, 0.2475, 0.3323], ["O", "2i", 0.0573, 0.6689, 0.2636], ["O", "2i", 0.2163, 0.6459, 0.9626], ["O", "2i", 0.2729, 0.5994, 0.6624], ["O", "2i", 0.3096, 0.3568, 0.2438], ["O", "2i", 0.3259, 0.3168, 0.8509], ["O", "2i", 0.4288, 0.0275, 0.2185], ["O", "2i", 0.4663, 0.2313, 0.5162]], "relaxed_in": "r²SCAN", "starting_structure": "a guess, made by putting other elements into another crystal's structure, and relaxing or resizing it with learned potentials"}, "ground_state": {"method": "r²SCAN", "program": "dft", "energy_above_hull_meV_per_atom": 0, "magnetic_order": "none"}, "notes_on_the_results": {"notes": ["The second strongest line, at 1136 cm⁻¹, is 100% as strong as the strongest, so a small error could make them change places.", "The Born charges, as means over directions and each element's atoms, are 2.67 for Ba, 3.99 for Sc, 3.70 for P and −1.82 for O.", "The lines are at their harmonic, transverse frequencies. Stability away from Γ wasn't calculated. Only some are described one by one, mostly the strongest. Intensities are areas, averaged over directions and for a mole of the formula as it's written. A relative one has the largest as 100. Only the main shares of the kinetic energy are given. A line with no motion named may still stretch bonds."]}, "run_times": {"this_property": ["r²SCAN DFPT Γ-point phonons, permittivity and Born charges with their ground state (21 atoms, 36 k-points): 8.6 min on 16 vCPUs (Intel Xeon)."]}}